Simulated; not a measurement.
{"series": "Crystals of Cl and Zr", "what_changes": "the composition, and with it the structure", "about": "These values are gathered from the members' own records, and the series may have further members that aren't given here. A pair of members is compared in the methods that have both. The methods disagree on it if two put it in opposite orders, each by more than any stated margin, and it's otherwise too close to tell if one is within that margin. Signs are counted likewise. A percentage is null where the mean size is within the margin. Agreement between methods doesn't show that they're right.", "quantities": [{"quantity": "the static energy of formation from the elements, in eV an atom", "methods_and_checks": ["Plane-wave PAW DFT, with no Hubbard U or spin–orbit coupling. rev-vdW-DF2 made the structures, and the other functionals are single points on those. Each energy had a search for lower electronic states, and is extrapolated to no smearing. optB88-vdW is close kin to rev-vdW-DF2, so their agreement shows little, and RPBE has no dispersion, which leaves layered and molecular crystals strained or unbound. Cl is counted from the free molecule. This sort of solid hasn't been checked against measurements here."], "members": [{"member": "ZrCl4 in P2/c (13)", "rev-vdW-DF2": -1.986, "r²SCAN+rVV10": -2.163, "optB88-vdW": -2.073, "RPBE": -1.762}, {"member": "ZrCl3 in P6_3/mcm (193)", "rev-vdW-DF2": -1.928, "r²SCAN+rVV10": -2.108, "optB88-vdW": -2.011, "RPBE": -1.697}, {"member": "ZrCl2 in R3m (160)", "rev-vdW-DF2": -1.875, "r²SCAN+rVV10": -2.045, "optB88-vdW": -1.938, "RPBE": -1.552}, {"member": "ZrCl in R-3m (166)", "rev-vdW-DF2": -1.438, "r²SCAN+rVV10": -1.595, "optB88-vdW": -1.493, "RPBE": -1.222}], "agreement": {"margin": 0.01, "all methods": {"on_each_member's_sign": {"agree": 4, "disagree": 0}, "on_each_pair's_order": {"agree": 6, "disagree": 0}}, "r²SCAN+rVV10 against rev-vdW-DF2": {"on_each_member's_sign": {"agree": 4, "disagree": 0}, "on_each_pair's_order": {"agree": 6, "disagree": 0}, "mean_difference": -0.171, "mean_absolute_difference_as_percent_of_the_mean_size": 9.5, "mean_absolute_difference_in_changes_between_members_as_percent_of_their_mean_size": 4.5}, "optB88-vdW against rev-vdW-DF2": {"on_each_member's_sign": {"agree": 4, "disagree": 0}, "on_each_pair's_order": {"agree": 6, "disagree": 0}, "mean_difference": -0.072, "mean_absolute_difference_as_percent_of_the_mean_size": 4.0, "mean_absolute_difference_in_changes_between_members_as_percent_of_their_mean_size": 6.8}, "RPBE against rev-vdW-DF2": {"on_each_member's_sign": {"agree": 4, "disagree": 0}, "on_each_pair's_order": {"agree": 6, "disagree": 0}, "mean_difference": 0.248, "mean_absolute_difference_as_percent_of_the_mean_size": 13.8, "mean_absolute_difference_in_changes_between_members_as_percent_of_their_mean_size": 19.3}}}]}